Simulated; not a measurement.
{"series": "Wet etching by water, helped by NH₃, with 3 further water molecules: Ge–SiH₃, with H or SiH₃ on the centre", "what_changes": "the number of SiH₃ groups on the centre", "about": "These values are gathered from the members' own records, and the series may have further members that aren't given here. A pair of members is compared in the methods that have both. The methods disagree on it if two put it in opposite orders, each by more than any stated margin, and it's otherwise too close to tell if one is within that margin. Signs are counted likewise. A percentage is null where the mean size is within the margin. Agreement between methods doesn't show that they're right.", "quantities": [{"quantity": "the free-energy barrier at 25 °C, in kJ/mol, as the largest rise from the separate reactants, their complex or an intermediate", "methods_and_checks": ["Each cluster is a free molecule, whose name gives the bond that breaks after a dash, or as atoms 1 and 2 of its SMILES, and one step's rate isn't a film's etch rate. The functionals' values are def2-TZVPD single points by PySCF 2.15.1, in SMD water unless another continuum is named, on B3LYP-D4's structures, which a learned potential proposed, and with B3LYP-D4's vibrations. Any CCSD(T) is Psi4 1.11's DLPNO, with MP2's correction to the basis limit and ωB97M-V's solvation. The separate reactants are the cluster alone, and the etchant with its waters, each at 1 mol/L but for water, which is pure. Every method's barrier is along the path whose top is the lowest found by ωB97M-V, though it may start from a minimum beside that path, and every method's highest free energy is on that same path, which needn't be the lowest by the other methods. These calculations missed their check against measurements. ωB97M-V's barriers are 13 kJ/mol (17%) off on average for molecules in water, and order 49 of 53 clearly different pairs rightly, but its differences are about as far off as the measured ones are large. Against films' etch rates it's 27 kJ/mol (30%) off for Si, Ge and their compounds, and 44 (54%) too low for metals' oxides. It orders only 24 of 35 clear pairs of films rightly, and wrongly makes nitride faster than silica in dilute HF, and Ge slower than Si in H₂O₂.", "Water's own path also runs in such a bath, so a barrier above water's doesn't mean that this etchant slows the step."], "members": [{"member": "GeH₃–SiH₃", "note": "Direct. Its record lists a doubt.", "ωB97M-V": 150.2, "PBE0-D3(BJ)": 149.4, "r²SCAN-D4": 151.3, "LC-ωPBE-D3(BJ)": 161.4, "ωB97M-V in C-PCM": 156.6}, {"member": "GeH₂(SiH₃)–SiH₃", "note": "Direct.", "ωB97M-V": 154.0, "PBE0-D3(BJ)": 150.2, "r²SCAN-D4": 152.0, "LC-ωPBE-D3(BJ)": 160.0, "ωB97M-V in C-PCM": 160.3}, {"member": "GeH(SiH₃)₂–SiH₃", "note": "Direct.", "ωB97M-V": 178.2, "PBE0-D3(BJ)": 166.0, "r²SCAN-D4": 165.2, "LC-ωPBE-D3(BJ)": 188.0, "ωB97M-V in C-PCM": 182.9}, {"member": "Ge(SiH₃)₃–SiH₃", "note": "Direct.", "ωB97M-V": 186.4, "PBE0-D3(BJ)": 174.1, "r²SCAN-D4": 173.0, "LC-ωPBE-D3(BJ)": 198.5, "ωB97M-V in C-PCM": 189.5}], "agreement": {"margin": 4.0, "all methods": {"on_each_member's_sign": {"agree": 4, "disagree": 0}, "on_each_pair's_order": {"agree": 5, "disagree": 0, "too_close_to_tell": 1}}, "PBE0-D3(BJ) against ωB97M-V": {"on_each_member's_sign": {"agree": 4, "disagree": 0}, "on_each_pair's_order": {"agree": 5, "disagree": 0, "too_close_to_tell": 1}, "mean_difference": -7.27, "mean_absolute_difference_as_percent_of_the_mean_size": 4.4, "mean_absolute_difference_in_changes_between_members_as_percent_of_their_mean_size": 32.3}, "r²SCAN-D4 against ωB97M-V": {"on_each_member's_sign": {"agree": 4, "disagree": 0}, "on_each_pair's_order": {"agree": 5, "disagree": 0, "too_close_to_tell": 1}, "mean_difference": -6.82, "mean_absolute_difference_as_percent_of_the_mean_size": 4.4, "mean_absolute_difference_in_changes_between_members_as_percent_of_their_mean_size": 41.0}, "LC-ωPBE-D3(BJ) against ωB97M-V": {"on_each_member's_sign": {"agree": 4, "disagree": 0}, "on_each_pair's_order": {"agree": 5, "disagree": 0, "too_close_to_tell": 1}, "mean_difference": 9.78, "mean_absolute_difference_as_percent_of_the_mean_size": 5.8, "mean_absolute_difference_in_changes_between_members_as_percent_of_their_mean_size": 14.8}, "ωB97M-V in C-PCM against ωB97M-V": {"on_each_member's_sign": {"agree": 4, "disagree": 0}, "on_each_pair's_order": {"agree": 5, "disagree": 0, "too_close_to_tell": 1}, "mean_difference": 5.13, "mean_absolute_difference_as_percent_of_the_mean_size": 3.1, "mean_absolute_difference_in_changes_between_members_as_percent_of_their_mean_size": 8.7}}}, {"quantity": "the path's highest free energy above the separate reactants at 25 °C, in kJ/mol", "methods_and_checks": ["Each cluster is a free molecule, whose name gives the bond that breaks after a dash, or as atoms 1 and 2 of its SMILES, and one step's rate isn't a film's etch rate. The functionals' values are def2-TZVPD single points by PySCF 2.15.1, in SMD water unless another continuum is named, on B3LYP-D4's structures, which a learned potential proposed, and with B3LYP-D4's vibrations. Any CCSD(T) is Psi4 1.11's DLPNO, with MP2's correction to the basis limit and ωB97M-V's solvation. The separate reactants are the cluster alone, and the etchant with its waters, each at 1 mol/L but for water, which is pure. Every method's barrier is along the path whose top is the lowest found by ωB97M-V, though it may start from a minimum beside that path, and every method's highest free energy is on that same path, which needn't be the lowest by the other methods. These calculations missed their check against measurements. ωB97M-V's barriers are 13 kJ/mol (17%) off on average for molecules in water, and order 49 of 53 clearly different pairs rightly, but its differences are about as far off as the measured ones are large. Against films' etch rates it's 27 kJ/mol (30%) off for Si, Ge and their compounds, and 44 (54%) too low for metals' oxides. It orders only 24 of 35 clear pairs of films rightly, and wrongly makes nitride faster than silica in dilute HF, and Ge slower than Si in H₂O₂.", "Water's own path also runs in such a bath, so a barrier above water's doesn't mean that this etchant slows the step."], "members": [{"member": "GeH₃–SiH₃", "ωB97M-V": 150.2, "PBE0-D3(BJ)": 149.4, "r²SCAN-D4": 151.3, "LC-ωPBE-D3(BJ)": 161.4, "ωB97M-V in C-PCM": 156.6}, {"member": "GeH₂(SiH₃)–SiH₃", "ωB97M-V": 154.0, "PBE0-D3(BJ)": 150.2, "r²SCAN-D4": 152.0, "LC-ωPBE-D3(BJ)": 160.0, "ωB97M-V in C-PCM": 160.3}, {"member": "GeH(SiH₃)₂–SiH₃", "ωB97M-V": 178.2, "PBE0-D3(BJ)": 166.0, "r²SCAN-D4": 165.2, "LC-ωPBE-D3(BJ)": 188.0, "ωB97M-V in C-PCM": 182.9}, {"member": "Ge(SiH₃)₃–SiH₃", "ωB97M-V": 186.4, "PBE0-D3(BJ)": 174.1, "r²SCAN-D4": 173.0, "LC-ωPBE-D3(BJ)": 198.5, "ωB97M-V in C-PCM": 189.5}], "agreement": {"margin": 4.0, "all methods": {"on_each_member's_sign": {"agree": 4, "disagree": 0}, "on_each_pair's_order": {"agree": 5, "disagree": 0, "too_close_to_tell": 1}}, "PBE0-D3(BJ) against ωB97M-V": {"on_each_member's_sign": {"agree": 4, "disagree": 0}, "on_each_pair's_order": {"agree": 5, "disagree": 0, "too_close_to_tell": 1}, "mean_difference": -7.27, "mean_absolute_difference_as_percent_of_the_mean_size": 4.4, "mean_absolute_difference_in_changes_between_members_as_percent_of_their_mean_size": 32.3}, "r²SCAN-D4 against ωB97M-V": {"on_each_member's_sign": {"agree": 4, "disagree": 0}, "on_each_pair's_order": {"agree": 5, "disagree": 0, "too_close_to_tell": 1}, "mean_difference": -6.82, "mean_absolute_difference_as_percent_of_the_mean_size": 4.4, "mean_absolute_difference_in_changes_between_members_as_percent_of_their_mean_size": 41.0}, "LC-ωPBE-D3(BJ) against ωB97M-V": {"on_each_member's_sign": {"agree": 4, "disagree": 0}, "on_each_pair's_order": {"agree": 5, "disagree": 0, "too_close_to_tell": 1}, "mean_difference": 9.78, "mean_absolute_difference_as_percent_of_the_mean_size": 5.8, "mean_absolute_difference_in_changes_between_members_as_percent_of_their_mean_size": 14.8}, "ωB97M-V in C-PCM against ωB97M-V": {"on_each_member's_sign": {"agree": 4, "disagree": 0}, "on_each_pair's_order": {"agree": 5, "disagree": 0, "too_close_to_tell": 1}, "mean_difference": 5.13, "mean_absolute_difference_as_percent_of_the_mean_size": 3.1, "mean_absolute_difference_in_changes_between_members_as_percent_of_their_mean_size": 8.7}}}]}